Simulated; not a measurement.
{"material": "amorphous Si₃₉La₃₆Sc₂₅ oxynitride with 30% N", "family": "silicate, aluminate and oxynitride glasses", "design": {"Al": 0, "Mg": 0, "Sr": 0, "La": 36, "Y": 0, "Sc": 25, "Ta": 0, "Ti": 0, "nitrogen": 30}, "nominal_atomic_percent": {"Si": 15.76, "La": 14.55, "Sc": 10.11, "O": 41.7, "N": 17.87}, "method": "One small cell of this glass, which a learned potential quenched from the melt. r²SCAN in the DFT code relaxed the atoms without spin, in a cell whose volume the potential had set, and HSE06 was run on the result. A gap lies between a cell's highest filled and lowest empty levels at Γ, so tail and defect states count. The formation energy is from the elements' crystals and O₂ and N₂ molecules, with no correction. The quench is many orders of magnitude faster than any real melt's, and the glass has no hydrogen or pores, so a deposited film may be denser or lighter. This composition may crystallise, unmix or lose nitrogen when it is really melted.", "check_against_measurements": "None of these values has been checked against measurements.", "atoms_in_the_cell": {"La": 11, "N": 15, "O": 34, "Sc": 8, "Si": 14}, "shows_crystalline_order": false, "formation_energy_ev_per_atom": -2.774, "r2scan_gap_ev": 3.072, "hse06_gap_ev": 3.996, "relaxation": {"converged": true, "steps": 9, "energy_change_ev": -0.187, "largest_force_left_ev_per_angstrom": 0.036}, "structure_from_the_learned_potential": {"cubic_cell_side_angstrom": 10.443, "positions_angstrom": {"La": [[8.399, 5.596, 5.261], [6.675, 0.147, 2.112], [2.388, 1.644, 9.521], [9.738, 2.772, 1.154], [5.823, 9.791, 8.431], [3.861, 4.016, 7.044], [6.226, 3.477, 10.115], [3.294, 2.082, 2.817], [9.199, 9.365, 6.222], [3.257, 9.035, 1.196], [9.692, 9.022, 10.094]], "N": [[10.187, 2.093, 5.956], [8.314, 7.185, 1.232], [5.692, 1.886, 3.852], [7.66, 7.52, 6.332], [10.042, 1.761, 9.492], [9.752, 9.315, 2.063], [9.806, 1.479, 3.172], [7.823, 2.595, 8.199], [7.999, 3.075, 4.684], [5.076, 7.973, 6.964], [3.31, 6.145, 5.538], [1.991, 5.515, 3.102], [9.73, 6.779, 3.624], [2.684, 7.089, 8.125], [7.5, 8.664, 3.57]], "O": [[1.454, 0.452, 7.361], [1.441, 9.534, 10.152], [0.351, 9.781, 4.578], [1.767, 0.127, 2.641], [2.593, 8.726, 6.245], [4.524, 10.075, 4.55], [1.746, 2.94, 7.391], [4.566, 6.518, 3.128], [1.787, 2.92, 1.112], [10.43, 5.228, 1.522], [6.322, 4.65, 3.38], [6.026, 5.899, 0.984], [3.265, 6.676, 0.407], [4.392, 0.635, 1.486], [3.747, 10.045, 9.059], [4.759, 5.508, 8.848], [4.377, 2.732, 9.026], [8.438, 4.625, 0.015], [2.138, 4.922, 9.394], [10.251, 4.091, 3.887], [6.336, 4.637, 6.71], [9.868, 5.093, 7.144], [0.13, 8.279, 7.815], [10.158, 6.634, 9.863], [2.713, 8.111, 3.494], [4.974, 1.85, 6.413], [4.274, 4.182, 1.728], [6.944, 7.496, 9.372], [2.372, 1.513, 5.076], [8.386, 10.251, 8.313], [6.658, 0.022, 5.892], [7.297, 2.73, 1.927], [7.402, 0.969, 10.329], [5.833, 8.638, 0.93]], "Sc": [[2.301, 4.884, 1.116], [0.624, 6.346, 8.125], [6.355, 6.538, 7.656], [2.429, 9.777, 4.606], [2.035, 9.16, 8.207], [6.204, 8.494, 5.138], [6.89, 2.745, 6.468], [9.922, 3.182, 7.789]], "Si": [[3.511, 7.417, 6.625], [3.313, 6.106, 9.328], [9.238, 5.911, 0.524], [8.449, 1.281, 9.07], [0.32, 5.537, 3.182], [5.266, 5.33, 2.32], [8.846, 8.017, 2.76], [5.4, 0.859, 5.169], [6.837, 3.061, 3.447], [1.35, 1.704, 6.337], [6.725, 7.342, 0.544], [0.139, 10.406, 3.056], [3.067, 6.56, 3.908], [9.624, 2.58, 4.441]]}}, "structure_relaxed_by_dft": {"cubic_cell_side_angstrom": 10.443, "positions_angstrom": {"La": [[8.408, 5.645, 5.227], [6.674, 0.156, 2.13], [2.337, 1.63, 9.53], [9.687, 2.744, 1.155], [5.816, 9.74, 8.405], [3.848, 3.98, 7.062], [6.195, 3.48, 10.098], [3.247, 2.067, 2.826], [9.218, 9.405, 6.242], [3.229, 9.015, 1.187], [9.705, 9.014, 10.094]], "N": [[10.178, 2.105, 5.975], [8.341, 7.195, 1.191], [5.665, 1.945, 3.913], [7.669, 7.544, 6.34], [10.095, 1.783, 9.472], [9.711, 9.376, 2.063], [9.863, 1.515, 3.191], [7.844, 2.572, 8.178], [8.015, 3.117, 4.695], [5.064, 7.915, 6.917], [3.233, 6.099, 5.551], [1.981, 5.517, 3.06], [9.748, 6.805, 3.597], [2.679, 7.087, 8.145], [7.461, 8.603, 3.527]], "O": [[1.404, 0.404, 7.314], [1.453, 9.561, 10.142], [0.362, 9.794, 4.581], [1.77, 0.109, 2.626], [2.601, 8.704, 6.235], [4.52, 10.099, 4.553], [1.755, 2.895, 7.404], [4.535, 6.499, 3.162], [1.783, 2.902, 1.098], [10.384, 5.179, 1.518], [6.317, 4.68, 3.392], [6.018, 5.938, 1.015], [3.263, 6.649, 0.405], [4.356, 0.641, 1.48], [3.753, 10.009, 9.058], [4.764, 5.492, 8.832], [4.374, 2.726, 9.074], [8.448, 4.644, 10.359], [2.191, 4.867, 9.375], [10.261, 4.133, 3.926], [6.295, 4.63, 6.695], [9.887, 5.094, 7.141], [0.14, 8.277, 7.822], [10.236, 6.624, 9.88], [2.694, 8.099, 3.518], [4.998, 1.808, 6.491], [4.281, 4.189, 1.717], [6.919, 7.469, 9.364], [2.375, 1.535, 5.089], [8.394, 10.246, 8.367], [6.679, 0.04, 5.866], [7.276, 2.745, 1.955], [7.549, 1.053, 10.419], [5.863, 8.677, 0.886]], "Sc": [[2.307, 4.851, 1.096], [0.623, 6.366, 8.104], [6.368, 6.524, 7.633], [2.421, 9.753, 4.62], [2.046, 9.17, 8.189], [6.231, 8.504, 5.151], [6.892, 2.756, 6.456], [9.915, 3.204, 7.788]], "Si": [[3.482, 7.377, 6.631], [3.32, 6.089, 9.326], [9.254, 5.901, 0.49], [8.497, 1.295, 9.081], [0.307, 5.534, 3.155], [5.257, 5.344, 2.332], [8.849, 8.027, 2.735], [5.385, 0.872, 5.196], [6.829, 3.093, 3.476], [1.339, 1.69, 6.33], [6.734, 7.354, 0.536], [0.146, 10.425, 3.069], [3.034, 6.539, 3.922], [9.635, 2.612, 4.455]]}}, "run_times": ["a learned potential's quench at 7 K/ps in LAMMPS, 4 melts to a run, 4 runs (401 to 403 atoms): 4,331 to 4,398 s each on 4 vCPUs (AMD EPYC).", "a learned potential's quench of 6 small cells in LAMMPS (79 atoms): 200 s on 4 vCPUs (AMD EPYC).", "r²SCAN relaxation, 6 runs (79 to 82 atoms): 32 to 93 s each on 16 vCPUs (AMD EPYC).", "r²SCAN single point, 6 runs (79 to 82 atoms): 8 to 11 s each on 16 vCPUs (AMD EPYC).", "HSE06 single point, 6 runs (79 to 82 atoms): 17 to 35 s each on 16 vCPUs (AMD EPYC, Intel Xeon)."]}